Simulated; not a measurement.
{"material": "Pm-3m FeNi₃(110) on Pn-3m Ag₂O(110)", "family": "metals on semiconductors and insulators", "design": {"substrate": "Ag2O", "film": "FeNi3", "fit": 1}, "method": "One abrupt interface between two stoichiometric slabs in vacuum, at 0 K, with the film strained to the substrate. Indices are on the axes of each space group's standard setting. Each crystal was relaxed beforehand in r²SCAN+rVV10 in VASP. The learned potential PET-MAD ranked its faces and endings, and with D3 chose the arrangement, and but for magnetic metals and some other magnets set the film's thinning and inner displacements and each slab's far face, which DFT holds as they are. r²SCAN+rVV10 in our DFT code (PAW, 480 eV, dipole correction) relaxed up to 6 Å on each side of the interface, and the same atoms of each slab alone, for up to three pairs of endings. The values are those of the pair with the highest work of separation less the cost of its two cuts, which is the potential's less what the bare slabs gain in DFT. Band edges are those of the unstrained bulk crystals in HSE06, plus any spin–orbit shift from r²SCAN in VASP, lined up by the atoms' potentials in each slab's middle, and followed to the interface along any field there.", "check_against_measurements": {"summary": "The barriers were compared with published measurements on 249 pairs, whatever face was measured and with a pair's two barriers related by its measured gap, and were 0.45 eV off for electrons and 0.53 for holes (root mean square), with the largest misses on wide gaps. Their differences between two substrates under one metal beat predicting none, though for electrons only narrowly without the gaps of over 5 eV, but those between two metals on one substrate didn't: they were 0.44 eV off against 0.38, though 70% of those measured at 0.2 eV or more had the right sign. The works were compared with those of 62 pairs, mostly from liquid drops on ceramics or glass and then raised by 28% (the median by which the solid metals' calculated surface energies exceed their liquids' measured surface tensions), and were 0.76 J/m² too high on average, most of all on nitrides, SiC and diamond, and their differences were worse than predicting none (1.04 against 0.54 J/m²). The dipole is unchecked. Where two metals' barriers were calculated to differ by 0.65 eV or more, the measured difference was typically a third of that, so a ranking of metals is the calculation's, and may not hold in real contacts. The 25 electron barriers that were calculated at 0.6 eV or less, with 1.5 eV or more for holes, were 0.5 eV too low on average. About a fifth of the library was added after this comparison: most of its magnets, ordered alloys and semimetals, every crystal of over 24 atoms, and those with Pr, Nd or a noble gas. Eleven electron barriers with those metals, seven of them Cr's, were then 0.77 eV off, or 0.43 without Cr on BN, which was 2.2 eV too low. Three more were stopped unfinished.", "properties": {"electron barrier": {"bar": "missed, with an error in a change of substrate of 0.63 eV, against a bar of 0.40 and 1.31 for predicting no change", "least_change_taken_as_resolved": "0.65 eV"}, "hole barrier": {"bar": "missed, with an error in a change of substrate of 0.80 eV, against a bar of 0.40 and 1.71 for predicting no change", "least_change_taken_as_resolved": "0.8 eV"}}, "failed": {"a barrier's change between two metals on one substrate": "an error of 0.44 eV, against a bar of 0.40 and 0.38 for predicting no change", "work of separation": "an error in a change of 1.04 J/m², against a bar of 0.45 and 0.54 for predicting no change"}}, "known_limit": "Against measurements of liquid metals on crystals with a gap, this method's works of separation did worse than predicting no change. They are those of ideal, clean faces, and can be many times the measured ones, above all on diamond, SiC and nitrides.", "warnings": ["Nothing tests how far the two crystals would react in time, or whether this interface could be grown. Other faces, endings or oxygen contents can give very different values."], "caution": "Some of these results are doubtful; see the notes after them.", "substrate": {"formula": "Ag2O", "space_group": "Pn-3m", "lattice_lengths_A": [4.729, 4.729, 4.729], "face": "(110)", "cells_in_the_ending": 1, "outer_planes_before_relaxing": "Ag, Ag₂O₂ at 1.7 Å (the cut goes through a plane of Ag₂, and leaves it partly filled, with Ag)", "on_the_relaxed_bare_face": "each element's outermost atom lies at a depth of 0.0 Å for Ag and 0.6 Å for O", "hse06_gap_eV": 1.03, "r2scan_rvv10_gap_without_spin_orbit_coupling_eV": 0.24, "spin_orbit_coupling_included": true, "bare_ionisation_energy_eV": 5.3, "bare_electron_affinity_eV": 4.27}, "film": {"formula": "FeNi3", "space_group": "Pm-3m", "lattice_lengths_A": [3.505, 3.505, 3.505], "face": "(110)", "cells_in_the_ending": 1, "outer_planes_before_relaxing": "FeNi, Ni₂ at 1.2 Å, FeNi at 2.5 Å", "on_the_relaxed_bare_face": "each element's outermost atom lies at a depth of 0.0 Å for Fe and 0.0 Å for Ni", "note": "The lattice lengths are the unstrained crystal's, and the bare levels the strained film's.", "bare_work_function_eV": 4.19}, "fit": "2 cells of FeNi₃(110) on 1 of Ag₂O(110), with [1-10] along [001], in 31.6 Å² and 82 atoms; the film is strained by −4.6% and −4.6% in the plane and +5.1% along its normal", "values": {"electron_barrier_eV": 0.03, "hole_barrier_eV": 1.0, "work_of_separation_J_per_m2": 3.34, "shortest_distance_across_A": 1.79, "interface_dipole_eV": -0.12}, "standard_errors": {"work_of_separation_J_per_m2": 0.01, "electron_barrier_eV": 0.2, "hole_barrier_eV": 0.2, "interface_dipole_eV": 0.35, "shortest_distance_across_A": 0.06}, "definitions": {"electron_barrier_eV": "The substrate's conduction edge less the Fermi level.", "hole_barrier_eV": "The Fermi level less the substrate's valence edge.", "work_of_separation_J_per_m2": "The energy to part the interface into two relaxed slabs, with the film still strained.", "shortest_distance_across_A": "The shortest distance between an atom of the substrate and one of the film.", "interface_dipole_eV": "How far joining raises the film's levels against the substrate's, from where a common vacuum level puts them.", "standard_errors": "Rough allowances for tied endings, a field in a slab, charge in r²SCAN's bands or a semimetal's gap on the k-mesh. They aren't statistical, and leave out the method's own error."}, "search": ["the learned potential PET-MAD, with D3's dispersion, relaxed 32 placings of 2 pairs of endings, and has a work of separation of 4.77 J/m² for this one", "Ag₂O ends, before relaxing and in one cell of its face, in Ag, Ag₂O₂ at 1.7 Å (the cut goes through a plane of Ag₂, and leaves it partly filled, with Ag)", "FeNi₃ ends, before relaxing and in one cell of its face, in FeNi, Ni₂ at 1.2 Å, FeNi at 2.5 Å", "the potential has no spin, and was given Cr in place of Fe", "in the search, ferromagnetic FeNi₃ kept its bulk's structure throughout"], "other_endings": ["in the same DFT with FeNi₃ ending in Ni₂, FeNi at 1.2 Å, Ni₂ at 2.5 Å, which ranks 0.04 J/m² behind: electron barrier 0.03 eV, hole barrier 1.00 eV, dipole +0.46 eV and work of separation 3.31 J/m², with a bare work function of 4.76 eV for FeNi₃ and Ni–O nearest across (its joined cell's furthest atom, of Ag, moved 2.36 Å; less sure, for charge in r²SCAN's own bands, a rearranged joined cell, a rearranged bare slab and the start of a reaction or of mixing)", "another pair of endings ties with the first, in this ranking or in the potential's alone, so its values could have come first"], "bonding": "shortest distance across 1.79 Å (Fe–O, the film's atom first); contacts within 1.17 times their covalent radii and 0.7 Å of both atoms' shortest: Fe–O 6.3 per nm² at 1.79 Å, Ni–O 6.3 per nm² at 1.86 Å, Ni–Ag 3.2 per nm² at 2.91 Å", "structure": {"cell_A": [[4.729, 0.0, 0.0], [0.0, 6.687, 0.0], [0.0, 0.0, 48.0]], "symbols": "Ag Ag Ag O O Ag Ag Ag Ag O O Ag Ag Ag Ag O O Ag Ag Ag Ag O O Ag Ag Ag Ag O O Ag Ag Ag Ag O O Ag Ag Ag Ag O O Ag Ni Ni Fe Ni Ni Ni Fe Ni Ni Ni Fe Ni Ni Ni Fe Ni Ni Ni Fe Ni Ni Ni Fe Ni Ni Ni Fe Ni Ni Ni Fe Ni Ni Ni Fe Ni Ni Ni Fe Ni", "substrate_atoms": 42, "positions_from_the_learned_potential_A": [[2.15, 0.01, 6.72], [3.85, 1.83, 7.66], [3.86, 4.88, 7.65], [0.09, 0.02, 7.39], [2.53, 3.36, 7.47], [1.35, 3.36, 9.13], [1.01, 0.01, 9.3], [3.59, 5.02, 10.84], [3.59, 1.69, 10.83], [0.09, 3.36, 10.78], [2.38, 0.01, 10.86], [1.18, 0.0, 12.52], [1.18, 3.34, 12.52], [3.55, 1.67, 14.19], [3.55, 5.02, 14.19], [0.0, 0.0, 14.19], [2.36, 3.34, 14.19], [1.18, 3.34, 15.86], [1.18, 0.0, 15.86], [3.55, 5.02, 17.53], [3.55, 1.67, 17.53], [0.0, 3.34, 17.53], [2.36, 0.0, 17.53], [1.18, 0.0, 19.2], [1.18, 3.34, 19.2], [3.55, 1.67, 20.87], [3.55, 5.02, 20.87], [0.0, 0.0, 20.87], [2.36, 3.34, 20.87], [1.18, 3.34, 22.55], [1.18, 0.0, 22.55], [3.49, 5.09, 23.95], [3.48, 1.59, 23.93], [4.68, 3.34, 24.17], [2.12, 6.68, 24.39], [1.17, 4.96, 25.66], [1.16, 1.73, 25.65], [1.16, 0.01, 27.83], [3.45, 3.34, 26.33], [3.56, 5.08, 28.25], [3.56, 1.64, 28.25], [1.14, 3.35, 27.86], [1.37, 0.01, 41.28], [3.73, 0.01, 41.28], [2.55, 5.02, 39.98], [0.19, 5.02, 39.98], [3.73, 0.01, 38.68], [1.37, 0.01, 38.68], [0.19, 5.02, 37.38], [2.55, 5.02, 37.38], [1.37, 0.01, 36.08], [3.73, 0.01, 36.08], [2.55, 5.02, 34.78], [0.19, 5.02, 34.78], [3.73, 0.01, 33.47], [1.37, 0.01, 33.47], [0.19, 5.02, 32.17], [2.55, 5.02, 32.17], [1.37, 0.01, 30.87], [3.73, 0.01, 30.87], [2.55, 5.02, 29.57], [0.19, 5.02, 29.57], [1.37, 3.35, 41.28], [3.73, 3.35, 41.28], [2.55, 1.68, 39.98], [0.19, 1.68, 39.98], [3.73, 3.35, 38.68], [1.37, 3.35, 38.68], [0.19, 1.68, 37.38], [2.55, 1.68, 37.38], [1.37, 3.35, 36.08], [3.73, 3.35, 36.08], [2.55, 1.68, 34.78], [0.19, 1.68, 34.78], [3.73, 3.35, 33.47], [1.37, 3.35, 33.47], [0.19, 1.68, 32.17], [2.55, 1.68, 32.17], [1.37, 3.35, 30.87], [3.73, 3.35, 30.87], [2.55, 1.68, 29.57], [0.19, 1.68, 29.57]], "relaxed_positions_A": [[2.15, 0.01, 6.72], [3.85, 1.83, 7.66], [3.86, 4.88, 7.65], [0.09, 0.02, 7.39], [2.53, 3.36, 7.47], [1.35, 3.36, 9.13], [1.01, 0.01, 9.3], [3.59, 5.02, 10.84], [3.59, 1.69, 10.83], [0.09, 3.36, 10.78], [2.38, 0.01, 10.86], [1.18, 0.0, 12.52], [1.18, 3.34, 12.52], [3.55, 1.67, 14.19], [3.55, 5.02, 14.19], [0.0, 0.0, 14.19], [2.36, 3.34, 14.19], [1.18, 3.34, 15.86], [1.18, 0.0, 15.86], [3.55, 5.02, 17.53], [3.55, 1.67, 17.53], [0.0, 3.34, 17.53], [2.36, 0.0, 17.53], [1.18, 0.0, 19.2], [1.18, 3.34, 19.2], [3.55, 1.67, 20.87], [3.55, 5.02, 20.87], [0.0, 0.0, 20.87], [2.36, 3.34, 20.87], [1.18, 3.34, 22.55], [1.18, 0.0, 22.55], [3.49, 5.09, 23.98], [3.49, 1.59, 23.98], [4.68, 3.34, 24.16], [2.13, 6.69, 24.39], [1.18, 4.92, 25.65], [1.18, 1.78, 25.65], [1.23, 0.01, 27.77], [3.47, 3.35, 26.43], [3.67, 5.05, 28.18], [3.67, 1.66, 28.18], [1.15, 3.35, 27.92], [1.35, 0.01, 41.25], [3.72, 0.01, 41.25], [2.53, 5.02, 39.95], [0.17, 5.02, 39.95], [3.72, 0.01, 38.65], [1.35, 0.01, 38.65], [0.17, 5.02, 37.35], [2.53, 5.02, 37.35], [1.35, 0.01, 36.04], [3.72, 0.01, 36.04], [2.53, 5.03, 34.76], [0.17, 5.03, 34.76], [3.71, 0.01, 33.47], [1.35, 0.01, 33.47], [0.17, 5.0, 32.17], [2.52, 5.0, 32.18], [1.34, 0.01, 30.94], [3.7, 0.01, 30.98], [2.53, 5.07, 29.56], [0.17, 5.11, 29.58], [1.35, 3.35, 41.25], [3.72, 3.35, 41.25], [2.53, 1.68, 39.95], [0.17, 1.68, 39.95], [3.72, 3.35, 38.65], [1.35, 3.35, 38.65], [0.17, 1.68, 37.35], [2.53, 1.68, 37.35], [1.35, 3.35, 36.04], [3.72, 3.35, 36.04], [2.53, 1.68, 34.76], [0.17, 1.68, 34.76], [3.71, 3.35, 33.49], [1.35, 3.35, 33.49], [0.17, 1.71, 32.17], [2.52, 1.71, 32.18], [1.34, 3.35, 30.82], [3.71, 3.35, 30.87], [2.53, 1.63, 29.56], [0.17, 1.59, 29.58]], "largest_force_eV_per_A": 0.049}, "notes_on_the_results": {"warnings": ["Ag₂O's bare levels, and so the dipole, are those of its partly filled plane, and may be far from a real surface's. So may the line-up, where the crystals hardly bond.", "The Fermi level has reached r²SCAN's own conduction band, whose carriers hold it back, so the barriers are less sure. The edges are read just behind the relaxed atoms.", "The joined cell has rearranged, moving an atom of O in Ag₂O by 3.9 Å, and another search could end elsewhere.", "The crystals have begun to react or mix, and the values include that. These atoms have lost at least half of their shortest bonds to their own crystal, and are bonded to the other: 2 Ag of Ag₂O (from O to Ni) and 2 O of Ag₂O (from Ag to Fe).", "Alone, the slab of Ag₂O has rearranged, moving an atom of Ag by 1.9 Å. Its bare levels are that slab's, and the work is measured against it."]}, "run_times": ["structure search with the learned potential PET-MAD and D3 (82 atoms): 228 s on 16 vCPUs (Intel Xeon).", "r²SCAN+rVV10 potentials and edges of a bulk crystal in our DFT code (6 atoms): 4 s on 16 vCPUs (AMD EPYC).", "HSE06 band edges of a bulk crystal in our DFT code (6 atoms): 6 s on 16 vCPUs (AMD EPYC).", "r²SCAN+rVV10 relaxation of a slab in our DFT code, 5 runs (40 to 82 atoms): 129 to 2,476 s each on 16 vCPUs (Intel Xeon).", "r²SCAN+rVV10 single point of a slab in our DFT code, 2 runs (82 atoms): 593 to 754 s each on 60 vCPUs (Intel Xeon).", "r²SCAN+rVV10 single point of a slab in our DFT code, 3 runs (40 to 42 atoms): 103 to 167 s each on 16 vCPUs (AMD EPYC, Intel Xeon)."]}